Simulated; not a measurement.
{"series": "Reactions with CH3C(O)OH in the gas: protolysis, by its H–CH3C(O)O, at a precursor's CH2CHCH2", "what_changes": "the precursor, which may be a fragment of one or the product of its earlier exchanges, and may never have been made", "about": "These values are gathered from the members' own records, and the series may have further members that aren't given here. A pair of members is compared in the methods that have both. The methods disagree on it if two put it in opposite orders, each by more than any stated margin, and it's otherwise too close to tell if one is within that margin. Signs are counted likewise. A percentage is null where the mean size is within the margin. Agreement between methods doesn't show that they're right.", "quantities": [{"quantity": "the reaction's enthalpy at 298 K, in kJ/mol", "methods_and_checks": ["Single points in def2-TZVPD in PySCF, on ωB97X-D3(BJ) structures (or in a few cases ωB97X-V's) that the learned potential OrbMol-v2 proposed, with harmonic thermal terms. Each is one reaction of free molecules in the gas, which was listed by rule, and the pair may react faster in another way. Against measurements on small molecules, ωB97M-V missed three of our five marks. Its reaction enthalpies are off by 7 kJ/mol on average (8%) in 27 cases with no transition metal, which passed, and by 20 (24%) in 14 with one, which missed. Its 16 rates of abstraction are off threefold on average, which passed. Its 12 other rates are off twentyfold, and their changes between like cases by 106%, which missed. The worst are its only two of transition metals: Ti(NMe2)4 with NH3 is ten million times too slow, for no known reason, and Fe(CO)4 with H2, which changes spin, 20,000 times too fast. Its 20 activation energies are off by 7 kJ/mol (42%), which missed. In that order CCSD(T), which lacks that Ti case, is off by 6%, 16%, elevenfold, eightfold and 21%. Four more cases have no calculated rate. Nearly all the rates are of silanes and germanes, and none is of Mo, W, Ru, Rh or Ir, nor of an exchange between centres, a silylation, an addition to an oxo or a transfer of O."], "members": [{"member": "Ni(CH2CHCH2)2 + CH3C(O)OH → Ni(CH2CHCH2)(CH3C(O)O) + CH3CHCH2", "note": "Its own record has doubts.", "ωB97M-V": -47.0, "PW6B95-D3(BJ)": -45.3, "PBE0-D3(BJ)": -34.0, "r²SCAN-D4": -31.9}, {"member": "Ni(CH2CHCH2)Cp + CH3C(O)OH → Ni(CH3C(O)O)Cp + CH3CHCH2 (Cp is cyclopentadienyl, C5H5) (Ni(CH3C(O)O)Cp as a triplet)", "note": "Its own record has doubts.", "ωB97M-V": -54.6, "PW6B95-D3(BJ)": -55.0, "PBE0-D3(BJ)": -47.5, "r²SCAN-D4": -8.5}, {"member": "Pt(CH2CHCH2)2 + CH3C(O)OH → Pt(CH2CHCH2)(CH3C(O)O) + CH3CHCH2", "note": "Its own record has doubts.", "ωB97M-V": -9.8, "PW6B95-D3(BJ)": -10.3, "PBE0-D3(BJ)": 1.0, "r²SCAN-D4": -10.9}, {"member": "Rh(CH2CHCH2)(CO)2 + CH3C(O)OH → Rh(CH3C(O)O)(CO)2 + CH3CHCH2", "note": "Its own record has doubts.", "ωB97M-V": -11.3, "PW6B95-D3(BJ)": -10.3, "PBE0-D3(BJ)": -2.7, "r²SCAN-D4": -15.1}, {"member": "Rh(CH2CHCH2)3 + CH3C(O)OH → Rh(CH2CHCH2)2(CH3C(O)O) + CH3CHCH2", "note": "Its own record has doubts.", "ωB97M-V": -43.1, "PW6B95-D3(BJ)": -42.8, "PBE0-D3(BJ)": -32.0, "r²SCAN-D4": -46.1}], "agreement": {"margin": 4.0, "all methods": {"on_each_member's_sign": {"agree": 3, "disagree": 0, "too_close_to_tell": 2}, "on_each_pair's_order": {"agree": 4, "disagree": 3, "too_close_to_tell": 3}}, "PW6B95-D3(BJ) against ωB97M-V": {"on_each_member's_sign": {"agree": 5, "disagree": 0}, "on_each_pair's_order": {"agree": 8, "disagree": 0, "too_close_to_tell": 2}, "mean_difference": 0.42, "mean_absolute_difference_as_percent_of_the_mean_size": 2.4, "mean_absolute_difference_in_changes_between_members_as_percent_of_their_mean_size": 4.6}, "PBE0-D3(BJ) against ωB97M-V": {"on_each_member's_sign": {"agree": 3, "disagree": 0, "too_close_to_tell": 2}, "on_each_pair's_order": {"agree": 8, "disagree": 0, "too_close_to_tell": 2}, "mean_difference": 10.1, "mean_absolute_difference_as_percent_of_the_mean_size": 30.5, "mean_absolute_difference_in_changes_between_members_as_percent_of_their_mean_size": 11.4}, "r²SCAN-D4 against ωB97M-V": {"on_each_member's_sign": {"agree": 5, "disagree": 0}, "on_each_pair's_order": {"agree": 4, "disagree": 3, "too_close_to_tell": 3}, "mean_difference": 10.7, "mean_absolute_difference_as_percent_of_the_mean_size": 41.7, "mean_absolute_difference_in_changes_between_members_as_percent_of_their_mean_size": 94.1}}}, {"quantity": "the enthalpy of the fastest path's highest saddle over the free reactants at 298 K, in kJ/mol", "methods_and_checks": ["Single points in def2-TZVPD in PySCF, on ωB97X-D3(BJ) structures (or in a few cases ωB97X-V's) that the learned potential OrbMol-v2 proposed, with harmonic thermal terms. Each is one reaction of free molecules in the gas, which was listed by rule, and the pair may react faster in another way. Against measurements on small molecules, ωB97M-V missed three of our five marks. Its reaction enthalpies are off by 7 kJ/mol on average (8%) in 27 cases with no transition metal, which passed, and by 20 (24%) in 14 with one, which missed. Its 16 rates of abstraction are off threefold on average, which passed. Its 12 other rates are off twentyfold, and their changes between like cases by 106%, which missed. The worst are its only two of transition metals: Ti(NMe2)4 with NH3 is ten million times too slow, for no known reason, and Fe(CO)4 with H2, which changes spin, 20,000 times too fast. Its 20 activation energies are off by 7 kJ/mol (42%), which missed. In that order CCSD(T), which lacks that Ti case, is off by 6%, 16%, elevenfold, eightfold and 21%. Four more cases have no calculated rate. Nearly all the rates are of silanes and germanes, and none is of Mo, W, Ru, Rh or Ir, nor of an exchange between centres, a silylation, an addition to an oxo or a transfer of O."], "members": [{"member": "Ni(CH2CHCH2)2 + CH3C(O)OH → Ni(CH2CHCH2)(CH3C(O)O) + CH3CHCH2", "note": "Its own record has doubts.", "ωB97M-V": 39.3, "PW6B95-D3(BJ)": 43.7, "PBE0-D3(BJ)": 31.4, "r²SCAN-D4": 2.7}, {"member": "Ni(CH2CHCH2)Cp + CH3C(O)OH → Ni(CH3C(O)O)Cp + CH3CHCH2 (Cp is cyclopentadienyl, C5H5) (Ni(CH3C(O)O)Cp as a triplet)", "note": "Its own record has doubts.", "ωB97M-V": 28.9, "PW6B95-D3(BJ)": 32.4, "PBE0-D3(BJ)": 21.9, "r²SCAN-D4": 37.5}, {"member": "Pt(CH2CHCH2)2 + CH3C(O)OH → Pt(CH2CHCH2)(CH3C(O)O) + CH3CHCH2", "note": "Its own record has doubts.", "ωB97M-V": 54.5, "PW6B95-D3(BJ)": 56.6, "PBE0-D3(BJ)": 43.0, "r²SCAN-D4": 27.5}, {"member": "Rh(CH2CHCH2)(CO)2 + CH3C(O)OH → Rh(CH3C(O)O)(CO)2 + CH3CHCH2", "note": "Its own record has doubts.", "ωB97M-V": 67.6, "PW6B95-D3(BJ)": 68.7, "PBE0-D3(BJ)": 54.1, "r²SCAN-D4": 35.4}, {"member": "Rh(CH2CHCH2)3 + CH3C(O)OH → Rh(CH2CHCH2)2(CH3C(O)O) + CH3CHCH2", "note": "Its own record has doubts.", "ωB97M-V": 50.9, "PW6B95-D3(BJ)": 55.9, "PBE0-D3(BJ)": 50.5, "r²SCAN-D4": 40.5}], "agreement": {"margin": 4.0, "all methods": {"on_each_member's_sign": {"agree": 4, "disagree": 0, "too_close_to_tell": 1}, "on_each_pair's_order": {"agree": 4, "disagree": 3, "too_close_to_tell": 3}}, "PW6B95-D3(BJ) against ωB97M-V": {"on_each_member's_sign": {"agree": 5, "disagree": 0}, "on_each_pair's_order": {"agree": 9, "disagree": 0, "too_close_to_tell": 1}, "mean_difference": 3.22, "mean_absolute_difference_as_percent_of_the_mean_size": 6.7, "mean_absolute_difference_in_changes_between_members_as_percent_of_their_mean_size": 10.9}, "PBE0-D3(BJ) against ωB97M-V": {"on_each_member's_sign": {"agree": 5, "disagree": 0}, "on_each_pair's_order": {"agree": 8, "disagree": 0, "too_close_to_tell": 2}, "mean_difference": -8.06, "mean_absolute_difference_as_percent_of_the_mean_size": 16.7, "mean_absolute_difference_in_changes_between_members_as_percent_of_their_mean_size": 33.2}, "r²SCAN-D4 against ωB97M-V": {"on_each_member's_sign": {"agree": 4, "disagree": 0, "too_close_to_tell": 1}, "on_each_pair's_order": {"agree": 4, "disagree": 3, "too_close_to_tell": 3}, "mean_difference": -19.5, "mean_absolute_difference_as_percent_of_the_mean_size": 47.6, "mean_absolute_difference_in_changes_between_members_as_percent_of_their_mean_size": 121.2}}}]}